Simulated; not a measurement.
{"property": "nucleation of a metal on a surface: a small cluster, flat against heaped", "metal": "Nb", "atoms": 5, "substrate": "bare tetragonal W₂N(001), of the β-Mo₂N type", "series": ["Nb clusters on bare tetragonal W₂N(001), of the β-Mo₂N type, by the number of atoms", "Clusters of 5 atoms on bare tetragonal W₂N(001), of the β-Mo₂N type, by the metal", "Clusters of 5 Nb atoms, by the substrate"], "slab": "The slab was cut from the bulk crystal, with 4 atomic layers. The lowest 2 are held at the bulk's places. Its cell has 96 atoms. This ordered crystal is a model of the cubic phase, whose N atoms are disordered. So a structure in which the slab's atoms have moved far can count some of that gain as binding.", "method": "Plane-wave PAW DFT, with a dipole correction, a 3×3 k-mesh and 0.15 eV of Gaussian smearing, from which the energies are extrapolated to none. PBEsol (cutoff 510 eV) chose the structures. r²SCAN+rVV10 (510 eV) and RPBE (510 eV) relaxed those again wherever they give a value, with no wider search. All are on r²SCAN+rVV10's lattice. In the DFT code each final energy had a search for lower electronic states with collinear spins, which doesn't try every magnetic order. There is no spin–orbit, zero-point or thermal term, and no vibrations were calculated. The free atom is in each method's lowest state, which needn't be the real atom's.", "search": "The learned potentials PET-MAD-S v1.6.0 and PET-OMat-S v1.0.0 (with D3) and a third one relaxed 470 random, grown and altered starts, and any that split or came within 4.3 Å of its periodic image was dropped. PBEsol at 450 eV on a 2×2 k-mesh shifted off Γ began to relax 23 of their low structures, and went on with 5, of which 3 had the full settings. A potential also chose some of the relaxations' steps, but every structure here ends on DFT's own forces (at most 0.06 eV/Å, or 0.08 in the other relaxed methods). In r²SCAN+rVV10 the lone adatom is a lower one, at another site or spin than the one that is printed, from a separate search for its diffusion in the same cell. The clusters had no such search, so that is left out of the agreement on the binding's sign.", "definitions": "A cluster is heaped if an atom sits on top of others, or stands over 1.2 Å above one and clearly further from the slab, so an upright one counts. Any other is called flat, and can be tilted, puckered or even three-dimensional. Either may be a saddle. One under which a bond of the slab has parted counts apart, as reacted. Reactions, alloying and defects weren't searched for. But for their difference, the energies are of the lower of flat and heaped, and a positive binding is a gain.", "known_errors": "This method missed our own marks against measurements. In r²SCAN+rVV10, dimers' binding on metals had a median error of 47% (0.09 eV; always guessing the measured median gives 34%), too strong in 6 of 14, with the right sign in 10 of 11 changes over 0.1 eV. Lone atoms' binding, nearly all on metals, had a median error of 26% (0.53 eV; always guessing the measured median gives 15%), too strong in 21 of 26, with the right sign in 48 of 62 changes over 0.1 eV. Whether the flat cluster of six is the lower gave the observed wetting in 50 of 59 pairs, and wrongly said 'wets' in 9 and 'does not wet' in 0, while guessing that metals alone are wetted gets 50. No nitride, silica or passivated face was among these. A search of twice the effort from another seed, on 25 random pairs of this sort, ended over 0.1 eV lower for 8 of 129 structures and as much higher for 1 (by at most 1.2 eV, or 11% of that one's binding against free atoms). It found 6 forms that the first hadn't, and missed 3. With a denser mesh (and a metal one layer thicker) or a wider sheet, the binding per atom of 12 clusters of four against free atoms moved by at most 0.09 eV (2%). Heaped less flat moved by at most 0.11 eV (10% of its mean size), but for one case whose new search missed the lowest heap, by 2.0 eV.", "doubts": ["Some of these results are doubtful; see the notes after them."], "energies_eV": {"heaped less flat, for the whole cluster (positive if flat is lower)": {"PBEsol": 0.19, "r²SCAN+rVV10": 0.27, "RPBE": -0.03}, "binding per atom, against lone adatoms": {"PBEsol": 0.72, "r²SCAN+rVV10": 0.68, "RPBE": 0.7}, "binding of the last atom, against a lone adatom": {"PBEsol": 0.82, "r²SCAN+rVV10": 0.75, "RPBE": 0.63}, "energy per atom over the bulk metal": {"PBEsol": 0.57, "r²SCAN+rVV10": 0.45, "RPBE": 0.64}, "binding per atom, against free atoms": {"PBEsol": 7.13, "r²SCAN+rVV10": 6.31, "RPBE": 5.74}, "binding against two clusters, of 3 and 2 atoms": {"PBEsol": 1.71, "r²SCAN+rVV10": 1.69, "RPBE": 1.7}}, "agreement_on_the_sign": {"heaped less flat, for the whole cluster (positive if flat is lower)": "too close to tell, as a value is within 0.05 eV of zero", "binding per atom, against lone adatoms": "all 2 methods agree"}, "reacted_over_the_lowest_intact_in_PBEsol_eV": -0.73, "structures_in_PBEsol": {"surface_cell_ang": [[12.1, 0.0], [0.0, 12.1]], "flat": {"shape": "planar", "raised_atoms": 0, "distances_between_neighbours_ang": [2.59, 2.64, 2.74, 2.8, 2.84, 3.36], "each_atom's_nearest_in_the_slab_ang": ["W 2.60, W 2.76, W 2.83", "N 2.03", "W 2.59, W 2.70, W 2.79", "N 2.03", "W 2.60, W 2.66, W 2.74, W 2.80"], "heights_over_the_clean_slab's_highest_atom_but_H_ang": [1.65, 1.64, 1.53, 1.61, 1.37], "largest_move_of_a_slab_atom_but_H_ang": 0.45, "bader_charge_e": 1.66, "atoms'_Hirshfeld_moments_muB": [0.0, 0.0, 0.0, 0.0, 0.0], "moment_of_the_cell_muB": 0.0, "work_function_eV": 3.64, "binding_within_the_cluster_lifted_off_and_frozen_eV": 14.3, "binding_of_that_frozen_cluster_to_the_slab_eV": 21.37, "distance_to_its_periodic_image_ang": 6.6, "atoms_from_its_middle_ang": ["Nb -2.07 -0.84 0.09", "Nb -2.46 1.72 0.08", "Nb 0.37 1.46 -0.03", "Nb 0.71 -1.16 0.05", "Nb 3.44 -1.19 -0.19"], "nearest_slab_atoms_ang": ["N -2.43 1.87 -1.94", "N 0.49 -1.39 -1.95", "W -0.87 0.25 -1.95", "W 2.30 0.59 -1.70", "W 2.11 -2.77 -1.88", "W 5.04 -2.74 -1.79", "W -3.90 0.21 -1.70", "W -0.78 3.32 -1.75", "W 5.18 0.26 -1.83", "W -1.11 -2.78 -1.73", "W -3.96 3.35 -1.90", "W 2.08 3.38 -1.84", "W -3.92 -2.68 -1.84", "W 3.64 -1.19 -3.52"]}, "heaped": {"shape": "three-dimensional", "raised_atoms": 1, "distances_between_neighbours_ang": [2.51, 2.51, 2.53, 2.53, 3.11, 3.11, 3.11, 3.11], "each_atom's_nearest_in_the_slab_ang": ["W 2.72, W 2.72, W 2.75, W 2.79", "N 2.04", "W 2.72, W 2.72, W 2.75, W 2.79", "N 2.04", "W 3.01"], "heights_over_the_clean_slab's_highest_atom_but_H_ang": [1.53, 1.65, 1.53, 1.65, 2.82], "largest_move_of_a_slab_atom_but_H_ang": 0.39, "bader_charge_e": 1.66, "atoms'_Hirshfeld_moments_muB": [0.0, 0.0, 0.0, 0.0, 0.0], "moment_of_the_cell_muB": 0.0, "work_function_eV": 3.73, "binding_within_the_cluster_lifted_off_and_frozen_eV": 16.54, "binding_of_that_frozen_cluster_to_the_slab_eV": 18.93, "distance_to_its_periodic_image_ang": 9.0, "atoms_from_its_middle_ang": ["Nb -1.52 -1.52 -0.31", "Nb -1.59 1.59 -0.19", "Nb 1.52 1.52 -0.31", "Nb 1.59 -1.59 -0.19", "Nb 0.00 0.00 0.98"], "nearest_slab_atoms_ang": ["N 1.52 -1.52 -2.23", "N -1.52 1.52 -2.23", "W 3.08 0.08 -2.01", "W 0.08 3.08 -2.01", "W -0.08 -3.08 -2.01", "W -3.08 -0.08 -2.01", "W 0.00 0.00 -2.02", "W 3.03 3.03 -2.10", "W -3.03 -3.03 -2.10", "W -3.03 3.03 -2.16", "W 3.03 -3.03 -2.16"]}, "reacted": {"shape": "planar", "distances_between_neighbours_ang": [2.62, 2.64, 2.81, 2.89, 3.03, 3.29], "each_atom's_nearest_in_the_slab_ang": ["N 1.96", "W 2.60, W 2.79, W 2.97", "N 2.09", "N 2.04", "W 2.56, W 2.74, W 2.89"], "heights_over_the_clean_slab's_highest_atom_but_H_ang": [1.5, 1.62, 1.68, 1.69, 1.58], "slab_bonds_parted": {"N–W": 3}, "largest_move_of_a_slab_atom_but_H_ang": 1.77, "bader_charge_e": 2.01, "atoms'_Hirshfeld_moments_muB": [0.0, 0.0, 0.0, 0.0, 0.0], "moment_of_the_cell_muB": 0.0, "work_function_eV": 3.72, "distance_to_its_periodic_image_ang": 6.4, "atoms_from_its_middle_ang": ["Nb -3.16 1.06 -0.11", "Nb -0.35 1.09 0.01", "Nb -1.03 -1.44 0.07", "Nb 2.53 0.94 0.07", "Nb 2.00 -1.64 -0.04"], "nearest_slab_atoms_ang": ["N -5.08 1.19 -0.50", "N 2.38 1.27 -1.94", "N -0.69 -1.92 -1.94", "W 0.80 -0.31 -1.86", "W -2.17 -0.32 -2.04", "W -2.00 2.77 -1.80", "W 3.82 -0.36 -1.88", "W 0.86 -3.31 -1.90", "W 0.86 2.71 -1.92", "W 3.75 -3.26 -1.83", "W -2.31 -3.40 -1.82", "W -5.27 -0.28 -1.80", "W 3.94 2.83 -1.83", "W -5.21 2.64 -1.88"]}}, "lone_adatom": {"binding_against_the_free_atom_eV": {"PBEsol": 6.41, "r²SCAN+rVV10": 5.63, "RPBE": 5.04}, "in_PBEsol": {"each_atom's_nearest_in_the_slab_ang": ["W 2.60, W 2.60, W 2.66, W 2.66"], "heights_over_the_clean_slab's_highest_atom_but_H_ang": [1.32], "largest_move_of_a_slab_atom_but_H_ang": 0.11, "bader_charge_e": 0.34, "atoms'_Hirshfeld_moments_muB": [0.0], "moment_of_the_cell_muB": 0.0, "work_function_eV": 3.71}}, "free_atom's_unpaired_electrons": {"PBEsol": 5.0, "r²SCAN+rVV10": 5.0, "RPBE": 5.0}, "bulk_metal_cohesive_energy_eV": {"PBEsol": 7.7, "r²SCAN+rVV10": 6.76, "RPBE": 6.39}, "clean_slab_in_PBEsol": {"work_function_eV": 4.0}, "other_runs": "Those of the lone adatom, the clean slab and the other references are in this pair's record of two atoms, and each smaller cluster's in its own.", "notes_on_the_results": {"doubts": ["With 1, 2, 3, 4 and 5 Nb a reacted structure lies lower in PBEsol, so the intact ones that the energies use are only metastable.", "The program questioned the state or energy of the flat cluster of 4 in r²SCAN+rVV10 (lower_energy_magnetic_state, unconfirmed_state), the heaped cluster in r²SCAN+rVV10 (unconfirmed_state) and the free atom in PBEsol (fractionally_occupied_shell).", "The clean slab is magnetic in r²SCAN+rVV10, which may be an artefact, and the energies there include whatever of that magnetism the metal quenches."]}, "run_times": ["relaxations with a learned potential, and not DFT, 5 runs (101 atoms): 1 to 19 s each on one shared H100.", "search for a cluster's structures on the learned potential PET-MAD-S v1.6.0 (101 atoms): 831 s on 8 vCPUs (AMD EPYC).", "search for a cluster's structures on the learned potential PET-OMat-S v1.0.0 (101 atoms): 367 s on 8 vCPUs (AMD EPYC).", "PBEsol points of a first look at a cluster, in the DFT code, 12 runs (101 atoms): 11 to 18 s each on one H100.", "PBEsol points of a first look at a cluster (first steps chosen on PET-OMat-S v1.0.0, corrected to them), in the DFT code, 6 runs (101 atoms): 17 to 18 s each on one H100.", "PBEsol points of a first look at a cluster (first steps chosen on PET-MAD-S v1.6.0, corrected to them), in the DFT code, 5 runs (101 atoms): 20 to 21 s each on one H100.", "PBEsol points that relax a cluster (first steps chosen on PET-OMat-S v1.0.0, corrected to them), in the DFT code, 3 runs (101 atoms): 17 to 24 s each on one H100.", "PBEsol points that relax a cluster, in the DFT code (101 atoms): 18 s on one H100.", "PBEsol points that relax a cluster (first steps chosen on PET-MAD-S v1.6.0, corrected to them), in the DFT code (101 atoms): 34 s on one H100.", "PBEsol points that relax a cluster, with the search for lower states (first steps chosen on PET-OMat-S v1.0.0, corrected to them), in the DFT code, 2 runs (101 atoms): 44 to 51 s each on one H100.", "PBEsol points that relax a cluster, with the search for lower states (first steps chosen on PET-MAD-S v1.6.0, corrected to them), in the DFT code (101 atoms): 49 s on one H100.", "r²SCAN+rVV10 points that relax a cluster, with the search for lower states (first steps chosen on PET-OMat-S v1.0.0, corrected to them), in the DFT code, 2 runs (101 atoms): 169 to 398 s each on one H100.", "RPBE points that relax a cluster, with the search for lower states (first steps chosen on PET-OMat-S v1.0.0, corrected to them), in the DFT code, 2 runs (101 atoms): 55 to 100 s each on one H100.", "PBEsol single points of a cluster lifted off its slab, with the search for lower states, in the DFT code, 2 runs (5 atoms): 12 s each on one H100."]}